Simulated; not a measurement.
{"material": "Pmn2₁ Cu₂MgSiS₄(010) on R-3m Bi₂Te₃(0001)", "family": "junctions of semiconductors and insulators", "design": {"substrate": "Bi2Te3", "film": "Cu2MgSiS4", "fit": 1}, "method": "One abrupt interface between two stoichiometric slabs in vacuum, at 0 K, with the film strained to the substrate. Indices are on the axes of each space group's standard setting. Each crystal was relaxed beforehand in r²SCAN+rVV10 in VASP. The learned potential PET-MAD ranked its faces and endings, and with D3 chose the arrangement, and but for magnetic metals and some other magnets set the film's thinning and inner displacements and each slab's far face, which DFT holds as they are. r²SCAN+rVV10 in our DFT code (PAW, 480 eV, dipole correction) relaxed up to 6 Å on each side of the interface, and the same atoms of each slab alone, for up to three pairs of endings. The values are those of the pair with the highest work of separation less the cost of its two cuts, which is the potential's less what the bare slabs gain in DFT. Band edges are those of the unstrained bulk crystals in HSE06, plus any spin–orbit shift, lined up by the atoms' potentials in each slab's middle, and followed to the interface along any field there. The spin–orbit shifts of Bi₂Te₃ are HSE06's own, on that build. They're how far the whole zone's edges move, against the mean potential, when the coupling is turned on. The spin–orbit shifts of Cu₂MgSiS₄ are from r²SCAN in VASP.", "check_against_measurements": {"summary": "The valence offsets were compared with published measurements on 103 pairs, whatever face was measured, and the conduction offsets on 40, many of them derived from measured gaps. They were 0.91 and 0.93 eV off (root mean square). Half of the valence offsets were within 0.38 eV, but 19 missed by over 1 eV, and the worst by 3.9 eV. Sorted afterwards, those with a face that is said to be made neutral by a partly filled plane, or with a warning of a field, did no better than predicting no change, and those with a gap of over 6 eV were about 1.2 eV off. The work and the dipole are unchecked. About a fifth of the library was added after this comparison: most of its magnets, ordered alloys and semimetals, every crystal of over 24 atoms, and those with Pr, Nd or a noble gas.", "properties": {"valence offset": {"bar": "missed, with a mean error in a change of 0.92 eV, against a bar of 0.35 and 1.76 for predicting no change", "least_change_taken_as_resolved": "0.95 eV"}, "conduction offset": {"bar": "missed, with a mean error in a change of 0.70 eV, against a bar of 0.35 and 1.42 for predicting no change", "least_change_taken_as_resolved": "0.95 eV"}}}, "known_limit": "Our DFT code often warns that a k-mesh, which is shifted off Γ, lacks the crystal's symmetry. For 107 bulk crystals with that warning, the HSE06 gaps were within 0.1 eV of VASP's. Its effect on the slabs is untested.", "warnings": ["Nothing tests how far the two crystals would react in time, or whether this interface could be grown. Other faces, endings or oxygen contents can give very different values."], "caution": "Some of these results are doubtful; see the notes after them.", "substrate": {"formula": "Bi2Te3", "space_group": "R-3m", "lattice_lengths_A": [4.393, 4.393, 31.582], "face": "(0001)", "cells_in_the_ending": 1, "outer_planes_before_relaxing": "Te, Bi at 1.7 Å", "on_the_relaxed_bare_face": "each element's outermost atom lies at a depth of 0.0 Å for Te and 1.7 Å for Bi", "hse06_gap_eV": 0.08, "r2scan_rvv10_gap_without_spin_orbit_coupling_eV": 0.72, "spin_orbit_coupling_included": true, "bare_ionisation_energy_eV": 5.3, "bare_electron_affinity_eV": 5.21}, "film": {"formula": "Cu2MgSiS4", "space_group": "Pmn2_1", "lattice_lengths_A": [7.507, 6.385, 6.154], "face": "(010)", "cells_in_the_ending": 1, "outer_planes_before_relaxing": "Cu₂S₂, MgSiS at 1.0 Å, S at 1.3 Å", "on_the_relaxed_bare_face": "each element's outermost atom lies at a depth of 0.0 Å for S, 0.8 Å for Cu, 1.1 Å for Si and 1.2 Å for Mg", "note": "The lattice lengths are the unstrained crystal's, and the bare levels the strained film's.", "hse06_gap_eV": 3.11, "r2scan_rvv10_gap_without_spin_orbit_coupling_eV": 2.24, "spin_orbit_coupling_included": true, "bare_ionisation_energy_eV": 6.02, "bare_electron_affinity_eV": 2.91}, "fit": "3 cells of Cu₂MgSiS₄(010) on 8 of Bi₂Te₃(0001), with [100] along [10-10], in 133.7 Å² and 264 atoms; the film is strained by +1.4% and −4.8% in the plane and +1.6% along its normal", "values": {"valence_offset_eV": -0.7, "conduction_offset_eV": 2.33, "work_of_separation_J_per_m2": 0.26, "shortest_distance_across_A": 3.51, "interface_dipole_eV": 0.02, "alignment": "straddling (type I), with the lower conduction edge in Bi₂Te₃ and the higher valence edge in Bi₂Te₃"}, "standard_errors": {}, "definitions": {"valence_offset_eV": "The film's valence edge less the substrate's.", "conduction_offset_eV": "The film's conduction edge less the substrate's.", "work_of_separation_J_per_m2": "The energy to part the interface into two relaxed slabs, with the film still strained.", "shortest_distance_across_A": "The shortest distance between an atom of the substrate and one of the film.", "interface_dipole_eV": "How far joining raises the film's levels against the substrate's, from where a common vacuum level puts them."}, "search": ["the learned potential PET-MAD, with D3's dispersion, relaxed 32 placings, and has a work of separation of 0.28 J/m² for this one", "Bi₂Te₃ ends, before relaxing and in one cell of its face, in Te, Bi at 1.7 Å", "Cu₂MgSiS₄ ends, before relaxing and in one cell of its face, in Cu₂S₂, MgSiS at 1.0 Å, S at 1.3 Å"], "other_endings": [], "bonding": "shortest distance across 3.51 Å (S–Te, the film's atom first); contacts within 1.17 times their covalent radii and 0.7 Å of both atoms' shortest: none", "structure": {"cell_A": [[0.0, 7.609, 0.0], [-17.573, 0.0, 0.0], [0.0, 0.0, 64.0]], "symbols": "Te Bi Te Bi Te Te Bi Te Bi Te Te Bi Te Bi Te Te Bi Te Bi Te Te Bi Te Bi Te Te Bi Te Bi Te Te Bi Te Bi Te Te Bi Te Bi Te Te Bi Te Bi Te Te Bi Te Bi Te Te Bi Te Bi Te Te Bi Te Bi Te Te Bi Te Bi Te Te Bi Te Bi Te Te Bi Te Bi Te Te Bi Te Bi Te Te Bi Te Bi Te Te Bi Te Bi Te Te Bi Te Bi Te Te Bi Te Bi Te Te Bi Te Bi Te Te Bi Te Bi Te Te Bi Te Bi Te Te Bi Te Bi Te S S Cu Cu S Si Mg S S Mg Si S Cu Cu S S S S Cu Cu S Si Mg S S Mg Si S Cu Cu S S S S Cu Cu S Si Mg S S Mg Si S Cu Cu S S S S Cu Cu S Si Mg S S Mg Si S Cu Cu S S S S Cu Cu S Si Mg S S Mg Si S Cu Cu S S S S Cu Cu S Si Mg S S Mg Si S Cu Cu S S S S Cu Cu S Si Mg S S Mg Si S Cu Cu S S S S Cu Cu S Si Mg S S Mg Si S Cu Cu S S S S Cu Cu S Si Mg S S Mg Si S Cu Cu S S", "substrate_atoms": 120, "positions_from_the_learned_potential_A": [[-13.17, 0.0, 7.48], [-10.98, 1.27, 9.19], [-13.18, 2.54, 11.25], [-13.18, 0.0, 13.29], [-10.98, 1.27, 15.01], [-13.18, 2.54, 18.02], [-10.98, 3.8, 19.74], [-10.98, 1.27, 21.78], [-13.18, 2.54, 23.82], [-10.98, 3.8, 25.54], [-10.98, 1.27, 28.55], [-13.18, 2.54, 30.27], [-13.18, 7.61, 32.32], [-11.0, 1.27, 34.39], [-13.19, 2.53, 36.11], [-15.37, 3.81, 7.48], [-13.17, 5.08, 9.19], [-15.37, 6.34, 11.25], [-15.38, 3.8, 13.29], [-13.18, 5.07, 15.01], [-15.38, 6.34, 18.02], [-13.18, 7.61, 19.74], [-13.18, 5.07, 21.78], [-15.38, 6.34, 23.82], [-13.18, 7.61, 25.54], [-13.18, 5.07, 28.55], [-15.38, 6.34, 30.27], [-15.4, 3.81, 32.31], [-13.2, 5.03, 34.34], [-15.34, 6.33, 36.05], [-8.78, 0.0, 7.48], [-6.58, 1.27, 9.19], [-8.78, 2.54, 11.25], [-8.79, 0.0, 13.29], [-6.59, 1.27, 15.01], [-8.79, 2.54, 18.02], [-6.59, 3.8, 19.74], [-6.59, 1.27, 21.78], [-8.79, 2.54, 23.82], [-6.59, 3.8, 25.54], [-6.59, 1.27, 28.55], [-8.79, 2.54, 30.27], [-8.81, 7.61, 32.31], [-6.61, 1.24, 34.34], [-8.75, 2.52, 36.07], [-10.98, 3.81, 7.48], [-8.78, 5.08, 9.19], [-10.98, 6.34, 11.25], [-10.98, 3.8, 13.29], [-8.79, 5.07, 15.01], [-10.98, 6.34, 18.02], [-8.79, 7.61, 19.74], [-8.79, 5.07, 21.78], [-10.98, 6.34, 23.82], [-8.79, 7.61, 25.54], [-8.79, 5.07, 28.55], [-10.98, 6.34, 30.27], [-10.97, 3.81, 32.31], [-8.78, 5.05, 34.38], [-11.01, 6.33, 36.02], [-4.39, 0.0, 7.48], [-2.19, 1.27, 9.19], [-4.39, 2.54, 11.25], [-4.39, 0.0, 13.29], [-2.2, 1.27, 15.01], [-4.39, 2.54, 18.02], [-2.2, 3.8, 19.74], [-2.2, 1.27, 21.78], [-4.39, 2.54, 23.82], [-2.2, 3.8, 25.54], [-2.2, 1.27, 28.55], [-4.39, 2.54, 30.27], [-4.41, 0.0, 32.26], [-2.19, 1.22, 34.31], [-4.36, 2.53, 35.94], [-6.58, 3.81, 7.48], [-4.39, 5.08, 9.19], [-6.59, 6.34, 11.25], [-6.59, 3.8, 13.29], [-4.39, 5.07, 15.01], [-6.59, 6.34, 18.02], [-4.39, 7.61, 19.74], [-4.39, 5.07, 21.78], [-6.59, 6.34, 23.82], [-4.39, 7.61, 25.54], [-4.39, 5.07, 28.55], [-6.59, 6.34, 30.27], [-6.58, 3.81, 32.33], [-4.39, 5.1, 34.39], [-6.62, 6.34, 36.13], [-17.57, 0.0, 7.48], [-15.37, 1.27, 9.19], [-17.57, 2.54, 11.25], [-17.57, 0.0, 13.29], [-15.38, 1.27, 15.01], [-17.57, 2.54, 18.02], [-15.38, 3.8, 19.74], [-15.38, 1.27, 21.78], [-17.57, 2.54, 23.82], [-15.38, 3.8, 25.54], [-15.38, 1.27, 28.55], [-0.0, 2.54, 30.27], [-17.55, 7.61, 32.28], [-15.38, 1.26, 34.38], [-0.06, 2.53, 36.02], [-2.19, 3.81, 7.48], [-17.57, 5.08, 9.19], [-2.19, 6.34, 11.25], [-2.2, 3.8, 13.29], [-0.0, 5.07, 15.01], [-2.2, 6.34, 18.02], [-0.0, 7.61, 19.74], [-0.0, 5.07, 21.78], [-2.2, 6.34, 23.82], [-0.0, 7.61, 25.54], [-17.57, 5.07, 28.55], [-2.2, 6.34, 30.27], [-2.2, 3.81, 32.33], [-0.03, 5.07, 34.39], [-2.19, 6.35, 36.15], [-1.82, 0.46, 56.52], [-1.82, 4.6, 56.52], [-3.86, 0.65, 55.71], [-3.85, 4.4, 55.71], [-4.94, 6.33, 55.5], [-1.22, 6.33, 55.44], [-1.4, 2.53, 55.26], [-4.79, 2.53, 55.0], [-1.82, 6.33, 53.35], [-4.26, 6.33, 53.16], [-4.13, 2.53, 52.96], [-2.01, 2.52, 52.9], [-7.07, 0.53, 52.13], [-7.07, 4.52, 52.14], [-4.83, 0.79, 51.95], [-4.82, 4.27, 51.95], [-1.87, 0.44, 49.92], [-1.87, 4.6, 49.92], [-4.12, 0.68, 49.79], [-4.12, 4.36, 49.79], [-4.92, 6.33, 48.97], [-1.18, 6.33, 48.87], [-1.28, 2.52, 48.76], [-4.72, 2.52, 48.59], [-1.79, 6.32, 46.82], [-4.21, 6.33, 46.66], [-4.1, 2.52, 46.54], [-1.99, 2.52, 46.45], [-7.05, 0.56, 45.62], [-7.04, 4.48, 45.63], [-4.8, 0.8, 45.5], [-4.8, 4.25, 45.5], [-1.88, 0.46, 43.45], [-1.88, 4.59, 43.45], [-4.13, 0.7, 43.29], [-4.13, 4.34, 43.29], [-4.94, 6.33, 42.52], [-1.19, 6.33, 42.44], [-1.34, 2.53, 42.23], [-4.72, 2.52, 42.08], [-1.83, 6.33, 40.39], [-4.29, 6.33, 40.18], [-4.13, 2.53, 40.0], [-2.0, 2.52, 39.87], [-6.81, 0.57, 39.63], [-6.82, 4.45, 39.64], [-4.74, 0.78, 38.95], [-4.75, 4.27, 38.95], [-7.68, 0.46, 56.52], [-7.68, 4.6, 56.52], [-9.71, 0.65, 55.71], [-9.71, 4.4, 55.71], [-10.8, 6.33, 55.5], [-7.08, 6.33, 55.44], [-7.26, 2.53, 55.26], [-10.65, 2.53, 55.0], [-7.68, 6.33, 53.35], [-10.12, 6.33, 53.16], [-9.98, 2.53, 52.96], [-7.87, 2.52, 52.9], [-12.93, 0.53, 52.13], [-12.92, 4.52, 52.14], [-10.68, 0.79, 51.95], [-10.68, 4.27, 51.95], [-7.73, 0.44, 49.92], [-7.73, 4.6, 49.92], [-9.98, 0.68, 49.79], [-9.97, 4.36, 49.79], [-10.78, 6.33, 48.97], [-7.04, 6.33, 48.87], [-7.14, 2.52, 48.76], [-10.58, 2.52, 48.59], [-7.65, 6.32, 46.82], [-10.07, 6.33, 46.66], [-9.96, 2.52, 46.54], [-7.85, 2.52, 46.45], [-12.91, 0.56, 45.62], [-12.9, 4.48, 45.63], [-10.66, 0.8, 45.5], [-10.65, 4.25, 45.5], [-7.74, 0.46, 43.45], [-7.74, 4.59, 43.45], [-9.99, 0.7, 43.29], [-9.98, 4.35, 43.3], [-10.79, 6.33, 42.49], [-7.05, 6.33, 42.44], [-7.16, 2.52, 42.26], [-10.58, 2.53, 42.1], [-7.72, 6.32, 40.39], [-10.18, 6.33, 40.13], [-9.99, 2.52, 40.01], [-7.86, 2.51, 39.92], [-12.66, 0.6, 39.64], [-12.66, 4.45, 39.64], [-10.6, 0.81, 38.92], [-10.6, 4.24, 38.92], [-13.54, 0.46, 56.52], [-13.54, 4.6, 56.52], [-15.57, 0.65, 55.71], [-15.57, 4.4, 55.71], [-16.66, 6.33, 55.5], [-12.94, 6.33, 55.44], [-13.11, 2.53, 55.26], [-16.51, 2.53, 55.0], [-13.54, 6.33, 53.35], [-15.97, 6.33, 53.16], [-15.84, 2.53, 52.96], [-13.73, 2.52, 52.9], [-1.21, 0.53, 52.13], [-1.21, 4.52, 52.14], [-16.54, 0.79, 51.95], [-16.54, 4.27, 51.95], [-13.59, 0.44, 49.92], [-13.58, 4.6, 49.92], [-15.83, 0.68, 49.79], [-15.83, 4.36, 49.79], [-16.64, 6.33, 48.97], [-12.89, 6.33, 48.87], [-13.0, 2.52, 48.76], [-16.43, 2.52, 48.59], [-13.51, 6.32, 46.82], [-15.93, 6.33, 46.66], [-15.82, 2.52, 46.54], [-13.71, 2.52, 46.45], [-1.19, 0.56, 45.62], [-1.19, 4.48, 45.63], [-16.52, 0.8, 45.5], [-16.51, 4.25, 45.5], [-13.6, 0.45, 43.46], [-13.6, 4.6, 43.46], [-15.84, 0.71, 43.29], [-15.84, 4.34, 43.29], [-16.65, 6.33, 42.51], [-12.9, 6.33, 42.43], [-13.0, 2.53, 42.31], [-16.48, 2.53, 42.11], [-13.55, 6.33, 40.38], [-16.01, 6.33, 40.17], [-15.85, 2.53, 40.04], [-13.71, 2.52, 39.98], [-0.93, 0.59, 39.63], [-0.93, 4.46, 39.63], [-16.43, 0.8, 38.95], [-16.43, 4.25, 38.95]], "relaxed_positions_A": [[-13.17, 0.0, 7.48], [-10.98, 1.27, 9.19], [-13.18, 2.54, 11.25], [-13.18, 0.0, 13.29], [-10.98, 1.27, 15.01], [-13.18, 2.54, 18.02], [-10.98, 3.8, 19.74], [-10.98, 1.27, 21.78], [-13.18, 2.54, 23.82], [-10.98, 3.8, 25.54], [-10.98, 1.27, 28.55], [-13.18, 2.54, 30.27], [-13.18, 7.61, 32.32], [-10.99, 1.27, 34.37], [-13.19, 2.52, 36.09], [-15.37, 3.81, 7.48], [-13.17, 5.08, 9.19], [-15.37, 6.34, 11.25], [-15.38, 3.8, 13.29], [-13.18, 5.07, 15.01], [-15.38, 6.34, 18.02], [-13.18, 7.61, 19.74], [-13.18, 5.07, 21.78], [-15.38, 6.34, 23.82], [-13.18, 7.61, 25.54], [-13.18, 5.07, 28.55], [-15.38, 6.34, 30.27], [-15.39, 3.8, 32.31], [-13.19, 5.04, 34.33], [-15.35, 6.33, 36.05], [-8.78, 0.0, 7.48], [-6.58, 1.27, 9.19], [-8.78, 2.54, 11.25], [-8.79, 0.0, 13.29], [-6.59, 1.27, 15.01], [-8.79, 2.54, 18.02], [-6.59, 3.8, 19.74], [-6.59, 1.27, 21.78], [-8.79, 2.54, 23.82], [-6.59, 3.8, 25.54], [-6.59, 1.27, 28.55], [-8.79, 2.54, 30.27], [-8.8, 7.6, 32.31], [-6.6, 1.25, 34.32], [-8.75, 2.51, 36.05], [-10.98, 3.81, 7.48], [-8.78, 5.08, 9.19], [-10.98, 6.34, 11.25], [-10.98, 3.8, 13.29], [-8.79, 5.07, 15.01], [-10.98, 6.34, 18.02], [-8.79, 7.61, 19.74], [-8.79, 5.07, 21.78], [-10.98, 6.34, 23.82], [-8.79, 7.61, 25.54], [-8.79, 5.07, 28.55], [-10.98, 6.34, 30.27], [-10.97, 3.8, 32.31], [-8.78, 5.05, 34.36], [-11.01, 6.32, 36.02], [-4.39, 0.0, 7.48], [-2.19, 1.27, 9.19], [-4.39, 2.54, 11.25], [-4.39, 0.0, 13.29], [-2.2, 1.27, 15.01], [-4.39, 2.54, 18.02], [-2.2, 3.8, 19.74], [-2.2, 1.27, 21.78], [-4.39, 2.54, 23.82], [-2.2, 3.8, 25.54], [-2.2, 1.27, 28.55], [-4.39, 2.54, 30.27], [-4.4, -0.01, 32.27], [-2.19, 1.24, 34.28], [-4.37, 2.52, 35.94], [-6.58, 3.81, 7.48], [-4.39, 5.08, 9.19], [-6.59, 6.34, 11.25], [-6.59, 3.8, 13.29], [-4.39, 5.07, 15.01], [-6.59, 6.34, 18.02], [-4.39, 7.61, 19.74], [-4.39, 5.07, 21.78], [-6.59, 6.34, 23.82], [-4.39, 7.61, 25.54], [-4.39, 5.07, 28.55], [-6.59, 6.34, 30.27], [-6.58, 3.81, 32.33], [-4.39, 5.08, 34.37], [-6.61, 6.33, 36.11], [-17.57, 0.0, 7.48], [-15.37, 1.27, 9.19], [-17.57, 2.54, 11.25], [-17.57, 0.0, 13.29], [-15.38, 1.27, 15.01], [-17.57, 2.54, 18.02], [-15.38, 3.8, 19.74], [-15.38, 1.27, 21.78], [-17.57, 2.54, 23.82], [-15.38, 3.8, 25.54], [-15.38, 1.27, 28.55], [0.0, 2.54, 30.27], [-17.55, 7.6, 32.29], [-15.38, 1.26, 34.36], [-0.06, 2.52, 36.01], [-2.19, 3.81, 7.48], [-17.57, 5.08, 9.19], [-2.19, 6.34, 11.25], [-2.2, 3.8, 13.29], [0.0, 5.07, 15.01], [-2.2, 6.34, 18.02], [0.0, 7.61, 19.74], [0.0, 5.07, 21.78], [-2.2, 6.34, 23.82], [0.0, 7.61, 25.54], [-17.57, 5.07, 28.55], [-2.2, 6.34, 30.27], [-2.2, 3.81, 32.32], [-0.01, 5.06, 34.37], [-2.18, 6.34, 36.12], [-1.83, 0.46, 56.54], [-1.82, 4.6, 56.54], [-3.86, 0.66, 55.73], [-3.86, 4.4, 55.73], [-4.94, 6.33, 55.53], [-1.22, 6.34, 55.47], [-1.4, 2.53, 55.29], [-4.79, 2.53, 55.02], [-1.82, 6.33, 53.37], [-4.26, 6.33, 53.18], [-4.13, 2.53, 52.99], [-2.02, 2.52, 52.92], [-7.07, 0.53, 52.15], [-7.07, 4.52, 52.16], [-4.83, 0.79, 51.97], [-4.83, 4.27, 51.97], [-1.87, 0.44, 49.94], [-1.87, 4.6, 49.94], [-4.12, 0.68, 49.81], [-4.12, 4.37, 49.81], [-4.93, 6.33, 48.99], [-1.18, 6.33, 48.89], [-1.29, 2.53, 48.78], [-4.72, 2.52, 48.61], [-1.79, 6.33, 46.84], [-4.22, 6.33, 46.68], [-4.11, 2.52, 46.56], [-1.99, 2.52, 46.47], [-7.05, 0.56, 45.64], [-7.05, 4.48, 45.65], [-4.8, 0.8, 45.52], [-4.8, 4.25, 45.52], [-1.89, 0.46, 43.47], [-1.89, 4.59, 43.47], [-4.13, 0.69, 43.31], [-4.12, 4.36, 43.31], [-4.94, 6.33, 42.52], [-1.19, 6.33, 42.45], [-1.34, 2.53, 42.25], [-4.71, 2.52, 42.1], [-1.83, 6.33, 40.4], [-4.28, 6.33, 40.19], [-4.14, 2.52, 40.01], [-2.0, 2.52, 39.89], [-6.82, 0.59, 39.63], [-6.83, 4.45, 39.64], [-4.74, 0.78, 38.97], [-4.75, 4.27, 38.97], [-7.68, 0.46, 56.54], [-7.68, 4.6, 56.54], [-9.72, 0.66, 55.73], [-9.71, 4.4, 55.73], [-10.8, 6.33, 55.53], [-7.08, 6.34, 55.47], [-7.26, 2.53, 55.29], [-10.65, 2.53, 55.02], [-7.68, 6.33, 53.37], [-10.12, 6.33, 53.18], [-9.99, 2.53, 52.99], [-7.87, 2.52, 52.92], [-12.93, 0.53, 52.15], [-12.93, 4.52, 52.16], [-10.69, 0.79, 51.97], [-10.68, 4.27, 51.97], [-7.73, 0.44, 49.94], [-7.73, 4.6, 49.94], [-9.98, 0.68, 49.81], [-9.98, 4.37, 49.81], [-10.78, 6.33, 48.99], [-7.04, 6.33, 48.89], [-7.14, 2.53, 48.78], [-10.58, 2.52, 48.61], [-7.65, 6.33, 46.84], [-10.07, 6.33, 46.68], [-9.96, 2.52, 46.56], [-7.85, 2.52, 46.47], [-12.91, 0.56, 45.64], [-12.9, 4.48, 45.65], [-10.66, 0.8, 45.52], [-10.66, 4.25, 45.52], [-7.75, 0.45, 43.47], [-7.74, 4.59, 43.47], [-9.98, 0.69, 43.31], [-9.98, 4.36, 43.31], [-10.79, 6.33, 42.5], [-7.06, 6.33, 42.45], [-7.15, 2.52, 42.28], [-10.57, 2.52, 42.11], [-7.72, 6.32, 40.4], [-10.18, 6.32, 40.14], [-10.0, 2.52, 40.02], [-7.85, 2.52, 39.95], [-12.67, 0.61, 39.64], [-12.66, 4.44, 39.64], [-10.6, 0.8, 38.93], [-10.59, 4.24, 38.93], [-13.54, 0.46, 56.54], [-13.54, 4.6, 56.54], [-15.57, 0.66, 55.73], [-15.57, 4.4, 55.73], [-16.66, 6.33, 55.53], [-12.94, 6.34, 55.47], [-13.12, 2.53, 55.29], [-16.51, 2.53, 55.02], [-13.54, 6.33, 53.37], [-15.98, 6.33, 53.18], [-15.84, 2.53, 52.99], [-13.73, 2.52, 52.92], [-1.21, 0.53, 52.15], [-1.21, 4.52, 52.16], [-16.54, 0.79, 51.97], [-16.54, 4.27, 51.97], [-13.59, 0.44, 49.94], [-13.59, 4.6, 49.94], [-15.84, 0.68, 49.81], [-15.83, 4.37, 49.81], [-16.64, 6.33, 48.99], [-12.9, 6.33, 48.89], [-13.0, 2.53, 48.78], [-16.44, 2.52, 48.61], [-13.51, 6.33, 46.84], [-15.93, 6.33, 46.68], [-15.82, 2.52, 46.56], [-13.71, 2.52, 46.47], [-1.2, 0.56, 45.64], [-1.19, 4.48, 45.65], [-16.52, 0.8, 45.52], [-16.51, 4.25, 45.52], [-13.61, 0.45, 43.47], [-13.61, 4.6, 43.48], [-15.84, 0.7, 43.31], [-15.84, 4.35, 43.31], [-16.65, 6.33, 42.52], [-12.9, 6.33, 42.45], [-13.0, 2.52, 42.32], [-16.47, 2.52, 42.12], [-13.54, 6.33, 40.39], [-16.0, 6.33, 40.17], [-15.85, 2.52, 40.05], [-13.71, 2.52, 40.0], [-0.94, 0.6, 39.62], [-0.94, 4.45, 39.62], [-16.43, 0.79, 38.97], [-16.42, 4.25, 38.96]], "largest_force_eV_per_A": 0.015}, "notes_on_the_results": {"warnings": ["Spin–orbit coupling may close or invert Bi₂Te₃'s gap, so its edges may be out by a few tenths of an eV.", "The comparison with measurements had no search of the whole zone, and took every spin–orbit shift from r²SCAN, so it doesn't test how the edges of Bi₂Te₃ are found here."]}, "run_times": ["structure search with the learned potential PET-MAD and D3 (264 atoms): 507 s on 16 vCPUs (AMD EPYC).", "r²SCAN+rVV10 potentials and edges of a bulk crystal in our DFT code, 2 runs (5 to 16 atoms): 7 to 19 s each on 16 vCPUs (AMD EPYC, Intel Xeon).", "HSE06 band edges of a bulk crystal in our DFT code, 2 runs (5 to 16 atoms): 10 to 22 s each on 16 vCPUs (AMD EPYC, Intel Xeon).", "r²SCAN+rVV10 relaxation of a slab in our DFT code, 3 runs (120 to 264 atoms): 111 to 901 s each on 16 vCPUs (AMD EPYC, Intel Xeon).", "r²SCAN+rVV10 single point of a slab in our DFT code (264 atoms): 669 s on 60 vCPUs (Intel Xeon).", "r²SCAN+rVV10 single point of a slab in our DFT code, 2 runs (120 to 144 atoms): 99 to 118 s each on 16 vCPUs (AMD EPYC).", "HSE06 band edges of Bi₂Te₃, at listed points and over the zone, in our DFT code (5 atoms): 14 s on 16 vCPUs (AMD EPYC).", "HSE06 band edges of Bi₂Te₃ over the zone, without and with spin–orbit coupling, each started from r²SCAN, in our DFT code (5 atoms): 174 s on 16 vCPUs (Intel Xeon).", "HSE06 band edges of Cu₂MgSiS₄, at listed points and over the zone, in our DFT code (16 atoms): 19 s on 16 vCPUs (AMD EPYC)."]}